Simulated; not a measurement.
{"formula": "Gd5Sn3O", "space_group": "I4/mcm", "property": "magnetic ground state among collinear orders", "method": {"name": "r²SCAN", "program": "dft", "known_error": "On compounds whose moments are Gd's in our tests, it told rightly whether a magnet has a net moment or is an antiferromagnet in 74 of 88, and gave a net moment to 14 of the 68 antiferromagnets. Its competing phases and elements may have used one too. Put on one zero, their energies agreed within 0.13 meV per atom in nine of ten, but about one magnetic run in fifty ended in another state."}, "notes": ["The moments are spins alone, and a site's is that within a sphere whose radius is about 0.4 of its atom's shortest bond.", "A label such as Gd1 counts that element's sites, in the structure's order.", "The values with spin–orbit coupling rest on a further run, with no atom moved and the spins started along c. All the others leave it out.", "The polarisation is averaged over about 0.1 eV.", "r²SCAN can choose the wrong magnetic order in a metal."], "caution": "Some of these results are doubtful; see the notes after them.", "structure": {"cell": {"a": 8.144, "c": 14.338}, "sites": [["Gd", "4c", 0, 0, 0], ["Gd", "16l", 0.1558, 0.6558, 0.1532], ["Sn", "4a", 0, 0, 0.25], ["Sn", "8h", 0.3669, 0.8669, 0], ["O", "4b", 0, 0.5, 0.25]], "relaxed_in": "r²SCAN", "starting_structure": "a guess, made by putting other elements into another crystal's structure, and relaxing or resizing it with learned potentials"}, "values": {"magnetic_order": "ferromagnetic", "kind_of_order_is_decided_in_this_method": true, "net_moment_μB_per_formula_unit": 38.0, "magnetisation_T": 1.86, "site_moments_μB": {"Gd1": 7.39, "Gd2": 6.98, "Sn1": -0.21, "Sn2": -0.08, "O": -0.05}, "spin_polarisation_at_fermi_level_percent": 98, "whole_band_gap_of_the_insulating_spin_eV": 0.72, "with_spin_orbit": {"sizes_of_spin_moments_μB": {"Gd": {"from": 6.95, "to": 7.37}, "Sn": {"from": 0.08, "to": 0.21}}, "net_spin_moment_μB_per_formula_unit": 37.85}, "without_it_on_the_same_k_points": {"sizes_of_spin_moments_μB": {"Gd": {"from": 6.98, "to": 7.4}, "Sn": {"from": 0.08, "to": 0.21}}, "net_spin_moment_μB_per_formula_unit": 38.0}, "list_of_orders": [{"order": "parallel spins", "energy_meV_per_magnetic_atom": 0}, {"order": "spins opposed in none of the Gd2–Gd2 pairs at 3.52 Å, none at 3.59 Å, none at 3.76 Å, half of the Gd1–Gd2 pairs at 3.78 Å and all of the Gd2–Gd2 pairs at 4.39 Å", "energy_meV_per_magnetic_atom": 40}, {"order": "spins opposed in none of the Gd2–Gd2 pairs at 3.52 Å, all at 3.59 Å, half at 3.76 Å, half of the Gd1–Gd2 pairs at 3.78 Å and all of the Gd2–Gd2 pairs at 4.39 Å", "energy_meV_per_magnetic_atom": 45}, {"order": "spins opposed in all of the Gd2–Gd2 pairs at 3.52 Å, none at 3.59 Å, all at 3.76 Å, none of the Gd1–Gd2 pairs at 3.78 Å and none of the Gd2–Gd2 pairs at 4.39 Å", "energy_meV_per_magnetic_atom": 73}]}, "ground_state": {"method": "r²SCAN", "program": "dft", "energy_above_hull_meV_per_atom": 0}, "notes_on_the_results": {"notes": ["By their coarse meshes of k-points, the list's energies can be several meV off.", "This is the lowest state found from 15 collinear starts. The list's distances and energies, per Gd, are from rougher runs with fewer k-points, on the structure relaxed from parallel spins. With the two compared states relaxed and with the full k-points, the best other state lies 24 meV per Gd higher. The list leaves out further states, from +54 up.", "The best other state, which lay at +40 meV per Gd in the rougher runs, has relaxed into a structure that differs from the ground state's by a strain of up to 1.9% and shifts of up to 0.13 Å. A start with parallel spins that is relaxed from there reaches no clearly lower form.", "It is a half-metal, with its gap in the minority spin."]}}